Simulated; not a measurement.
{"series": "Wet etching by HF with HCl, with 3 further water molecules: Si–OH, with OH or F on the centre", "what_changes": "the number of F groups on the centre", "about": "These values are gathered from the members' own records, and the series may have further members that aren't given here. A pair of members is compared in the methods that have both. The methods disagree on it if two put it in opposite orders, each by more than any stated margin, and it's otherwise too close to tell if one is within that margin. Signs are counted likewise. A percentage is null where the mean size is within the margin. Agreement between methods doesn't show that they're right.", "quantities": [{"quantity": "the free-energy barrier at 25 °C, in kJ/mol, as the largest rise from the separate reactants, their complex or an intermediate", "methods_and_checks": ["Each cluster is a free molecule, whose name gives the bond that breaks after a dash, or as atoms 1 and 2 of its SMILES, and one step's rate isn't a film's etch rate. The functionals' values are def2-TZVPD single points by PySCF 2.15.1, in SMD water unless another continuum is named, on B3LYP-D4's structures, which a learned potential proposed, and with B3LYP-D4's vibrations. Any CCSD(T) is Psi4 1.11's DLPNO, with MP2's correction to the basis limit and ωB97M-V's solvation. The separate reactants are the cluster alone, and the etchant with its waters, each at 1 mol/L but for water, which is pure. Every method's barrier is along the path whose top is the lowest found by ωB97M-V, though it may start from a minimum beside that path, and every method's highest free energy is on that same path, which needn't be the lowest by the other methods. These calculations missed their check against measurements. ωB97M-V's barriers are 13 kJ/mol (17%) off on average for molecules in water, and order 49 of 53 clearly different pairs rightly, but its differences are about as far off as the measured ones are large. Against films' etch rates it's 27 kJ/mol (30%) off for Si, Ge and their compounds, and 44 (54%) too low for metals' oxides. It orders only 24 of 35 clear pairs of films rightly, and wrongly makes nitride faster than silica in dilute HF, and Ge slower than Si in H₂O₂.", "The etchant's parts start together, and the cost of bringing them together from a dilute bath is left out."], "members": [{"member": "Si(OH)₃–OH", "note": "Associative. Its zero leaves out the coming together of Cl⁻, H₃O⁺ and HF from a dilute bath, whose free energy is +45 kJ/mol by ωB97M-V at 1 mol/L, from three waters round each.", "ωB97M-V": 55.8, "PBE0-D3(BJ)": 59.4, "r²SCAN-D4": 52.6, "LC-ωPBE-D3(BJ)": 61.0, "CCSD(T)": 59.9, "ωB97M-V in C-PCM": 60.8}, {"member": "Si(OH)₂F–OH", "note": "Associative. Its zero leaves out the coming together of Cl⁻, H₃O⁺ and HF from a dilute bath, whose free energy is +45 kJ/mol by ωB97M-V at 1 mol/L, from three waters round each.", "ωB97M-V": 43.8, "PBE0-D3(BJ)": 46.4, "r²SCAN-D4": 40.6, "LC-ωPBE-D3(BJ)": 48.9, "CCSD(T)": 47.6, "ωB97M-V in C-PCM": 50.1}, {"member": "Si(OH)F₂–OH", "note": "Associative. Its zero leaves out the coming together of Cl⁻, H₃O⁺ and HF from a dilute bath, whose free energy is +45 kJ/mol by ωB97M-V at 1 mol/L, from three waters round each.", "ωB97M-V": 39.7, "PBE0-D3(BJ)": 42.8, "r²SCAN-D4": 37.4, "LC-ωPBE-D3(BJ)": 45.1, "CCSD(T)": 43.6, "ωB97M-V in C-PCM": 46.0}], "agreement": {"margin": 4.0, "all methods": {"on_each_member's_sign": {"agree": 3, "disagree": 0}, "on_each_pair's_order": {"agree": 2, "disagree": 0, "too_close_to_tell": 1}}, "PBE0-D3(BJ) against ωB97M-V": {"on_each_member's_sign": {"agree": 3, "disagree": 0}, "on_each_pair's_order": {"agree": 2, "disagree": 0, "too_close_to_tell": 1}, "mean_difference": 3.1, "mean_absolute_difference_as_percent_of_the_mean_size": 6.7, "mean_absolute_difference_in_changes_between_members_as_percent_of_their_mean_size": 6.2}, "r²SCAN-D4 against ωB97M-V": {"on_each_member's_sign": {"agree": 3, "disagree": 0}, "on_each_pair's_order": {"agree": 2, "disagree": 0, "too_close_to_tell": 1}, "mean_difference": -2.9, "mean_absolute_difference_as_percent_of_the_mean_size": 6.2, "mean_absolute_difference_in_changes_between_members_as_percent_of_their_mean_size": 5.6}, "LC-ωPBE-D3(BJ) against ωB97M-V": {"on_each_member's_sign": {"agree": 3, "disagree": 0}, "on_each_pair's_order": {"agree": 2, "disagree": 0, "too_close_to_tell": 1}, "mean_difference": 5.23, "mean_absolute_difference_as_percent_of_the_mean_size": 11.3, "mean_absolute_difference_in_changes_between_members_as_percent_of_their_mean_size": 1.9}, "CCSD(T) against ωB97M-V": {"on_each_member's_sign": {"agree": 3, "disagree": 0}, "on_each_pair's_order": {"agree": 2, "disagree": 0, "too_close_to_tell": 1}, "mean_difference": 3.93, "mean_absolute_difference_as_percent_of_the_mean_size": 8.5, "mean_absolute_difference_in_changes_between_members_as_percent_of_their_mean_size": 1.9}, "ωB97M-V in C-PCM against ωB97M-V": {"on_each_member's_sign": {"agree": 3, "disagree": 0}, "on_each_pair's_order": {"agree": 3, "disagree": 0}, "mean_difference": 5.87, "mean_absolute_difference_as_percent_of_the_mean_size": 12.6, "mean_absolute_difference_in_changes_between_members_as_percent_of_their_mean_size": 8.1}}}, {"quantity": "the path's highest free energy above the separate reactants at 25 °C, in kJ/mol", "methods_and_checks": ["Each cluster is a free molecule, whose name gives the bond that breaks after a dash, or as atoms 1 and 2 of its SMILES, and one step's rate isn't a film's etch rate. The functionals' values are def2-TZVPD single points by PySCF 2.15.1, in SMD water unless another continuum is named, on B3LYP-D4's structures, which a learned potential proposed, and with B3LYP-D4's vibrations. Any CCSD(T) is Psi4 1.11's DLPNO, with MP2's correction to the basis limit and ωB97M-V's solvation. The separate reactants are the cluster alone, and the etchant with its waters, each at 1 mol/L but for water, which is pure. Every method's barrier is along the path whose top is the lowest found by ωB97M-V, though it may start from a minimum beside that path, and every method's highest free energy is on that same path, which needn't be the lowest by the other methods. These calculations missed their check against measurements. ωB97M-V's barriers are 13 kJ/mol (17%) off on average for molecules in water, and order 49 of 53 clearly different pairs rightly, but its differences are about as far off as the measured ones are large. Against films' etch rates it's 27 kJ/mol (30%) off for Si, Ge and their compounds, and 44 (54%) too low for metals' oxides. It orders only 24 of 35 clear pairs of films rightly, and wrongly makes nitride faster than silica in dilute HF, and Ge slower than Si in H₂O₂.", "The etchant's parts start together, and the cost of bringing them together from a dilute bath is left out."], "members": [{"member": "Si(OH)₃–OH", "ωB97M-V": 55.8, "PBE0-D3(BJ)": 59.4, "r²SCAN-D4": 52.6, "LC-ωPBE-D3(BJ)": 61.0, "CCSD(T)": 59.9, "ωB97M-V in C-PCM": 60.8}, {"member": "Si(OH)₂F–OH", "ωB97M-V": 43.8, "PBE0-D3(BJ)": 46.4, "r²SCAN-D4": 40.6, "LC-ωPBE-D3(BJ)": 48.9, "CCSD(T)": 47.6, "ωB97M-V in C-PCM": 50.1}, {"member": "Si(OH)F₂–OH", "ωB97M-V": 39.7, "PBE0-D3(BJ)": 42.8, "r²SCAN-D4": 37.4, "LC-ωPBE-D3(BJ)": 45.1, "CCSD(T)": 43.6, "ωB97M-V in C-PCM": 46.0}], "agreement": {"margin": 4.0, "all methods": {"on_each_member's_sign": {"agree": 3, "disagree": 0}, "on_each_pair's_order": {"agree": 2, "disagree": 0, "too_close_to_tell": 1}}, "PBE0-D3(BJ) against ωB97M-V": {"on_each_member's_sign": {"agree": 3, "disagree": 0}, "on_each_pair's_order": {"agree": 2, "disagree": 0, "too_close_to_tell": 1}, "mean_difference": 3.1, "mean_absolute_difference_as_percent_of_the_mean_size": 6.7, "mean_absolute_difference_in_changes_between_members_as_percent_of_their_mean_size": 6.2}, "r²SCAN-D4 against ωB97M-V": {"on_each_member's_sign": {"agree": 3, "disagree": 0}, "on_each_pair's_order": {"agree": 2, "disagree": 0, "too_close_to_tell": 1}, "mean_difference": -2.9, "mean_absolute_difference_as_percent_of_the_mean_size": 6.2, "mean_absolute_difference_in_changes_between_members_as_percent_of_their_mean_size": 5.6}, "LC-ωPBE-D3(BJ) against ωB97M-V": {"on_each_member's_sign": {"agree": 3, "disagree": 0}, "on_each_pair's_order": {"agree": 2, "disagree": 0, "too_close_to_tell": 1}, "mean_difference": 5.23, "mean_absolute_difference_as_percent_of_the_mean_size": 11.3, "mean_absolute_difference_in_changes_between_members_as_percent_of_their_mean_size": 1.9}, "CCSD(T) against ωB97M-V": {"on_each_member's_sign": {"agree": 3, "disagree": 0}, "on_each_pair's_order": {"agree": 2, "disagree": 0, "too_close_to_tell": 1}, "mean_difference": 3.93, "mean_absolute_difference_as_percent_of_the_mean_size": 8.5, "mean_absolute_difference_in_changes_between_members_as_percent_of_their_mean_size": 1.9}, "ωB97M-V in C-PCM against ωB97M-V": {"on_each_member's_sign": {"agree": 3, "disagree": 0}, "on_each_pair's_order": {"agree": 3, "disagree": 0}, "mean_difference": 5.87, "mean_absolute_difference_as_percent_of_the_mean_size": 12.6, "mean_absolute_difference_in_changes_between_members_as_percent_of_their_mean_size": 8.1}}}]}